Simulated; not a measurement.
{"title": "Ordered monolayers of R–C≡CH (R = dodecyl) on bare Al(111)", "method": "Plane-wave PAW DFT in VASP 6.6.1, at 0 K with no vibrations. rev-vdW-DF2 relaxed the structures, and r²SCAN+rVV10, optB88-vdW and BEEF-vdW are single points on those. The three vdW-DFs use VASP's recommended PAW datasets at 500 eV, and r²SCAN+rVV10 harder ones at 600 eV. The single points have real-space projectors, a dipole correction and on a metal a finer mesh of k-points than the relaxations. Smearing is Gaussian, of 0.15 eV on a metal and otherwise 0.03, and energies are extrapolated to none. At each density, rigid molecules with extended chains were packed from random starts, the learned potential PET-MAD-S with D3 relaxed and varied the best of those, and DFT relaxed the lowest few. The free molecule is the lowest of up to four conformers, with its chain extended.", "known_errors": "This kind of calculation missed our marks against measured monolayers, each of which was compared at its measured density, or else at the one with the lowest energy per molecule. For 33 layers the change of work function was off by 0.5 to 0.6 eV (69 to 87%, by the functional), mostly too negative, which is about as poor as guessing one value. Only 8 of those were measured from a clean face, and there rev-vdW-DF2 was off by 0.4 eV (56%). The tilts of 22 were off by 23° (109%), mostly too large. The thicknesses of 13 were off by 18%, and the densities of 18 by 19%, both mostly too small. The energies are unchecked. A second, harder search of 55 random layers found a packing over 0.1 eV lower for 3 of them, by up to 0.3 eV (16%). It moved their changes of work function, which depend strongly on the packing, by about 0.14 eV (12%) on average, and by up to 1.6 eV. Finer k-points moved 16 layers' energies by at most 0.02 eV (0.3% on average). The layer is a perfect crystal with at most three molecules in its cell, on a flat face. So small a cell can space the heads unevenly, which overstates a layer's crowding. A real layer has disordered chains, domains and pinholes, and may rebuild the face, as thiolates do on Cu, Ag and Au by binding adatoms. The search started from the stated form of the head, with acidic protons free to move, so another form may be lower. No barrier to forming the layer, or to its falling apart, was calculated. The energies leave out the entropy that a gas loses on binding, and any solvent, so they don't by themselves say which density forms. ", "face": {"name": "bare Al(111)", "made": "The slab was cut from the bulk crystal, with 4 atomic layers. The lowest 2 are held at the bulk's places. It keeps the lattice constants of r²SCAN+rVV10, and was relaxed again in each layer's own cell.", "known_error": "This slab is thin: in single points with six more planes, three layers bound 0.05 to 0.14 eV (3 to 4%) more weakly, and their changes of work function were up to 0.1 eV (8%) more negative."}, "molecule": {"formula": "C₁₄H₂₆", "smiles": "C#CCCCCCCCCCCCC", "R": "dodecyl"}, "equation": "R–C≡CH → RCC* + ½ H₂", "notation": "* marks what is on the face, and a negative energy is downhill from the clean face and the gas. A tilt is from the face's normal, and the thickness runs from the clean face's highest atom to each molecule's highest, both other than H, and is averaged over the cell's molecules. The change of work function is that of the vacuum level over the face, against that under the slab.", "layers": [{"molecules_per_nm²": 4.84, "area_per_molecule_Å²": 20.7, "molecules_in_the_cell": 1, "k_points": "10×10", "energy_of_the_equation_per_molecule_eV": {"rev-vdW-DF2": -1.41, "r²SCAN+rVV10": -1.39, "optB88-vdW": -1.88, "BEEF-vdW": -0.97}, "energy_per_area_in_rev-vdW-DF2_eV_per_nm²": -6.8, "change_of_work_function_eV": {"rev-vdW-DF2": -1.45, "r²SCAN+rVV10": -1.57, "optB88-vdW": -1.38, "BEEF-vdW": -1.38}, "work_function_of_the_clean_slab_eV": {"rev-vdW-DF2": 4.32, "r²SCAN+rVV10": 4.21, "optB88-vdW": 4.26, "BEEF-vdW": 4.32}, "tilt_of_each_tail_degrees": [36], "thickness_Å": 14.9, "gauche_bonds_within_the_cell's_tails": 0, "each_molecule's_bonds_to_the_face_Å": ["C–Al 2.00, C–Al 2.34"], "packings_relaxed_with_the_potential": 54, "DFT's_other_packings_above_it_eV_per_molecule": [0.01, 0.03]}, {"molecules_per_nm²": 4.15, "area_per_molecule_Å²": 24.1, "molecules_in_the_cell": 2, "k_points": "4×9", "energy_of_the_equation_per_molecule_eV": {"rev-vdW-DF2": -1.46, "r²SCAN+rVV10": -1.43, "optB88-vdW": -1.89, "BEEF-vdW": -1.14}, "energy_per_area_in_rev-vdW-DF2_eV_per_nm²": -6.1, "change_of_work_function_eV": {"rev-vdW-DF2": -1.39, "r²SCAN+rVV10": -1.51, "optB88-vdW": -1.34, "BEEF-vdW": -1.32}, "work_function_of_the_clean_slab_eV": {"rev-vdW-DF2": 4.23, "r²SCAN+rVV10": 4.15, "optB88-vdW": 4.21, "BEEF-vdW": 4.27}, "tilt_of_each_tail_degrees": [43, 42], "thickness_Å": 13.8, "gauche_bonds_within_the_cell's_tails": 0, "each_molecule's_bonds_to_the_face_Å": ["C–Al 2.00, C–Al 2.30", "C–Al 2.01, C–Al 2.36"], "packings_relaxed_with_the_potential": 80, "DFT's_other_packings_above_it_eV_per_molecule": [0.01, 0.02]}, {"molecules_per_nm²": 3.63, "area_per_molecule_Å²": 27.6, "molecules_in_the_cell": 1, "k_points": "8×8", "energy_of_the_equation_per_molecule_eV": {"rev-vdW-DF2": -1.47, "r²SCAN+rVV10": -1.46, "optB88-vdW": -1.9, "BEEF-vdW": -1.18}, "energy_per_area_in_rev-vdW-DF2_eV_per_nm²": -5.3, "change_of_work_function_eV": {"rev-vdW-DF2": -1.2, "r²SCAN+rVV10": -1.31, "optB88-vdW": -1.16, "BEEF-vdW": -1.15}, "work_function_of_the_clean_slab_eV": {"rev-vdW-DF2": 4.27, "r²SCAN+rVV10": 4.17, "optB88-vdW": 4.23, "BEEF-vdW": 4.28}, "tilt_of_each_tail_degrees": [50], "thickness_Å": 12.3, "gauche_bonds_within_the_cell's_tails": 0, "each_molecule's_bonds_to_the_face_Å": ["C–Al 2.01, C–Al 2.32"], "packings_relaxed_with_the_potential": 61, "DFT's_other_packings_above_it_eV_per_molecule": [0.04, 0.08]}], "between_the_densities": {"molecules_per_nm²_with_the_lowest_energy_per_molecule": {"rev-vdW-DF2": 3.63, "r²SCAN+rVV10": 3.63, "optB88-vdW": 3.63, "BEEF-vdW": 3.63}, "one_density_is_within_0.05_eV_of_the_lowest_in_every_method": true, "energy_of_each_added_molecule_eV": {"from 3.63 to 4.15 per nm²": {"rev-vdW-DF2": -1.4, "r²SCAN+rVV10": -1.2, "optB88-vdW": -1.9, "BEEF-vdW": -0.9}, "from 4.15 to 4.84 per nm²": {"rev-vdW-DF2": -1.1, "r²SCAN+rVV10": -1.2, "optB88-vdW": -1.8, "BEEF-vdW": 0.1}}, "note": "An added molecule's energy is a small difference between two layers, which magnifies their errors several times."}, "structure_of_one_layer": {"molecules_per_nm²": 4.84, "cell_Å": [[-4.23, -2.442, 0.0], [0.0, -4.885, 0.0], [0.0, 0.0, 42.0]], "atoms_Å": ["Al -2.82 -3.26 1.00 held", "Al -1.41 -4.07 3.30 held", "Al -0.05 -0.01 5.66", "Al -2.97 -3.27 7.93", "Al -1.41 -0.81 1.00 held", "Al 0.00 -1.63 3.30 held", "Al -2.85 -4.92 5.68", "Al -1.56 -0.81 8.22", "Al 0.00 -3.26 1.00 held", "Al -2.82 -1.63 3.30 held", "Al -1.40 -2.44 5.88", "Al -0.12 -3.31 8.32", "C -0.77 -2.24 9.89", "C -1.21 -1.55 10.83", "C -1.72 -0.80 11.97", "C -0.67 0.11 12.63", "C -1.18 0.66 13.97", "C -0.19 1.60 14.66", "C -0.68 2.08 16.02", "C 0.30 3.03 16.73", "C -0.20 3.48 18.10", "C 0.77 4.42 18.82", "C 0.27 4.86 20.20", "C 1.23 5.78 20.94", "C 0.71 6.20 22.32", "C 1.68 7.10 23.08", "H -2.60 -0.20 11.65", "H -2.10 -1.52 12.72", "H 0.26 -0.46 12.79", "H -0.42 0.94 11.94", "H -2.13 1.19 13.81", "H -1.41 -0.18 14.64", "H 0.78 1.08 14.79", "H 0.02 2.47 14.01", "H -1.66 2.59 15.90", "H -0.88 1.21 16.68", "H 1.27 2.52 16.84", "H 0.48 3.91 16.09", "H -0.38 2.60 18.74", "H -1.18 3.98 17.99", "H 0.95 5.32 18.19", "H 1.75 3.92 18.93", "H 0.08 3.96 20.81", "H -0.71 5.36 20.09", "H 2.21 5.28 21.05", "H 1.42 6.68 20.33", "H 0.51 5.29 22.92", "H -0.26 6.71 22.21", "H 2.64 6.59 23.26", "H 1.90 8.02 22.52", "H 1.28 7.39 24.06"]}, "run_times": ["rev-vdW-DF2 relaxation of a molecule in VASP, with the learned potential PET-MAD-S choosing the steps (40 atoms): 304 s on 32 vCPUs (Intel Xeon).", "single points of a molecule in VASP, in rev-vdW-DF2, optB88-vdW, BEEF-vdW (40 atoms): 408 s on 32 vCPUs (AMD EPYC).", "single points of a molecule in VASP, in r²SCAN+rVV10 (40 atoms): 608 s on 32 vCPUs (AMD EPYC).", "rev-vdW-DF2 relaxation of a molecule in VASP, with the learned potential PET-MAD-S choosing the steps (2 atoms): 160 s on 8 vCPUs (AMD EPYC).", "single points of a molecule in VASP, in rev-vdW-DF2, optB88-vdW, BEEF-vdW (2 atoms): 206 s on 8 vCPUs (AMD EPYC).", "single points of a molecule in VASP, in r²SCAN+rVV10 (2 atoms): 183 s on 8 vCPUs (AMD EPYC).", "search over packings with the learned potential PET-MAD-S and D3, 2 runs (51 to 55 atoms): 118 to 244 s each on 16 vCPUs (AMD EPYC, Intel Xeon).", "rev-vdW-DF2 relaxation in VASP, with the learned potential PET-MAD-S choosing the steps, 9 runs (51 to 106 atoms): 997 to 5,089 s each on 32 vCPUs (AMD EPYC, Intel Xeon).", "rev-vdW-DF2 relaxation in VASP, with the learned potential PET-MAD-S choosing the steps, 7 runs (12 to 28 atoms): 302 to 903 s each on 16 vCPUs (AMD EPYC, Intel Xeon).", "single points in VASP, in rev-vdW-DF2, optB88-vdW, BEEF-vdW, 4 runs (51 to 106 atoms): 694 to 1,964 s each on 32 vCPUs (AMD EPYC).", "single points in VASP, in r²SCAN+rVV10, 6 runs (12 to 106 atoms): 706 to 2,597 s each on 32 vCPUs (AMD EPYC, Intel Xeon).", "single points in VASP, in rev-vdW-DF2, with spin, 3 runs (51 to 106 atoms): 463 to 1,280 s each on 32 vCPUs (AMD EPYC).", "single points in VASP, in rev-vdW-DF2, optB88-vdW, BEEF-vdW, 4 runs (12 to 28 atoms): 534 to 1,054 s each on 16 vCPUs (AMD EPYC).", "search over packings with the learned potential PET-MAD-S and D3 (106 atoms): 363 s on 32 vCPUs (Intel Xeon)."]}